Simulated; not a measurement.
{"material": "P31c Si₃N₄(10-10) on P-4m2 HgCdTe₂(100) [zincblende (110)]", "family": "junctions of semiconductors and insulators", "design": {"substrate": "HgCdTe2", "film": "Si3N4 P31c", "fit": 1}, "method": "One abrupt interface between two stoichiometric slabs in vacuum, at 0 K, with the film strained to the substrate. Indices are on the axes of each space group's standard setting. Each crystal was relaxed beforehand in r²SCAN+rVV10 in VASP. The learned potential PET-MAD ranked its faces and endings, and with D3 chose the arrangement, and but for magnetic metals and some other magnets set the film's thinning and inner displacements and each slab's far face, which DFT holds as they are. r²SCAN+rVV10 in our DFT code (PAW, 480 eV, dipole correction) relaxed up to 6 Å on each side of the interface, and the same atoms of each slab alone, for up to three pairs of endings. The values are those of the pair with the highest work of separation less the cost of its two cuts, which is the potential's less what the bare slabs gain in DFT. Band edges are those of the unstrained bulk crystals in HSE06, plus any spin–orbit shift from r²SCAN in VASP, lined up by the atoms' potentials in each slab's middle, and followed to the interface along any field there.", "check_against_measurements": {"summary": "The valence offsets were compared with published measurements on 103 pairs, whatever face was measured, and the conduction offsets on 40, many of them derived from measured gaps. They were 0.91 and 0.93 eV off (root mean square). Half of the valence offsets were within 0.38 eV, but 19 missed by over 1 eV, and the worst by 3.9 eV. Sorted afterwards, those with a face that is said to be made neutral by a partly filled plane, or with a warning of a field, did no better than predicting no change, and those with a gap of over 6 eV were about 1.2 eV off. The work and the dipole are unchecked. About a fifth of the library was added after this comparison: most of its magnets, ordered alloys and semimetals, every crystal of over 24 atoms, and those with Pr, Nd or a noble gas.", "properties": {"valence offset": {"bar": "missed, with a mean error in a change of 0.92 eV, against a bar of 0.35 and 1.76 for predicting no change", "least_change_taken_as_resolved": "0.95 eV"}, "conduction offset": {"bar": "missed, with a mean error in a change of 0.70 eV, against a bar of 0.35 and 1.42 for predicting no change", "least_change_taken_as_resolved": "0.95 eV"}}}, "warnings": ["Spin–orbit coupling may close or invert HgCdTe₂'s gap, which these edges don't allow for, so they may be out by a few tenths of an eV.", "Under this face, HgCdTe₂'s ordered cell has planes with unlike shares of Hg and Cd, where a random alloy's are alike. So its bare levels and the values belong to this ordering and ending, and needn't be the alloy's.", "HgCdTe₂ is a small ordered cell, which stands for a crystal whose mixed atoms are usually disordered. Its gap and band edges may differ from a random one's by a few tenths of an eV.", "Only those faces of Si₃N₄ that have small cells were tried, so it may have one of lower energy.", "Nothing tests how far the two crystals would react in time, or whether this interface could be grown. Other faces, endings or oxygen contents can give very different values."], "caution": "Some of these results are doubtful; see the notes after them.", "substrate": {"formula": "HgCdTe2", "space_group": "P-4m2", "lattice_lengths_A": [4.609, 4.609, 6.555], "face": "(100)", "cells_in_the_ending": 1, "outer_planes_before_relaxing": "HgTe, CdTe at 2.3 Å", "on_the_relaxed_bare_face": "each element's outermost atom lies at a depth of 0.0 Å for Te, 0.8 Å for Hg and 2.4 Å for Cd", "hse06_gap_eV": 0.43, "r2scan_rvv10_gap_without_spin_orbit_coupling_eV": 0.29, "spin_orbit_coupling_included": true, "bare_ionisation_energy_eV": 5.21, "bare_electron_affinity_eV": 4.77}, "film": {"formula": "Si3N4", "space_group": "P31c", "lattice_lengths_A": [7.744, 7.744, 5.614], "face": "(10-10)", "cells_in_the_ending": 1, "outer_planes_before_relaxing": "Si, SiN at 0.7 Å, N₄ at 1.2 Å, Si at 1.7 Å (the cut goes through a plane of Si₂, and leaves it partly filled, with Si)", "on_the_relaxed_bare_face": "each element's outermost atom lies at a depth of 0.0 Å for Si and 0.2 Å for N", "note": "The lattice lengths are the unstrained crystal's, and the bare levels the strained film's.", "hse06_gap_eV": 6.14, "r2scan_rvv10_gap_without_spin_orbit_coupling_eV": 5.31, "spin_orbit_coupling_included": false, "bare_ionisation_energy_eV": 6.76, "bare_electron_affinity_eV": 0.62}, "fit": "2 cells of Si₃N₄(10-10) on 3 of HgCdTe₂(100), with [1-210] along [011], in 90.6 Å² and 228 atoms; the film is strained by +3.5% and +0.7% in the plane and −1.4% along its normal", "values": {"valence_offset_eV": -1.55, "conduction_offset_eV": 4.16, "work_of_separation_J_per_m2": 0.85, "shortest_distance_across_A": 2.09, "interface_dipole_eV": 0.01, "alignment": "straddling (type I), with the lower conduction edge in HgCdTe₂ and the higher valence edge in HgCdTe₂"}, "standard_errors": {}, "definitions": {"valence_offset_eV": "The film's valence edge less the substrate's.", "conduction_offset_eV": "The film's conduction edge less the substrate's.", "work_of_separation_J_per_m2": "The energy to part the interface into two relaxed slabs, with the film still strained.", "shortest_distance_across_A": "The shortest distance between an atom of the substrate and one of the film.", "interface_dipole_eV": "How far joining raises the film's levels against the substrate's, from where a common vacuum level puts them."}, "search": ["the learned potential PET-MAD, with D3's dispersion, relaxed 64 placings of 4 pairs of endings, and has a work of separation of 0.86 J/m² for this one", "HgCdTe₂ ends, before relaxing and in one cell of its face, in HgTe, CdTe at 2.3 Å", "Si₃N₄ ends, before relaxing and in one cell of its face, in Si, SiN at 0.7 Å, N₄ at 1.2 Å, Si at 1.7 Å (the cut goes through a plane of Si₂, and leaves it partly filled, with Si)", "HgCdTe₂'s indices are on its ordered cell's axes, and its (100) is the (110) face of its parent zincblende"], "other_endings": ["in the same DFT with HgCdTe₂ ending in CdTe, HgTe at 2.3 Å, which ranks 0.04 J/m² behind: valence offset −1.79 eV, conduction offset +3.92 eV, dipole −0.13 eV and work of separation 0.81 J/m², with a bare ionisation energy of 5.10 eV for HgCdTe₂ and N–Cd nearest across (its joined cell's furthest atom, of Cd, moved 2.92 Å; less sure, for states deep in a bare slab's gap and a rearranged joined cell)", "in the same DFT with Si₃N₄ ending in N₂, Si₂N at 0.5 Å, Si at 1.1 Å, Si at 1.7 Å (the cut goes through a plane of N₄, and leaves it partly filled, with N₂), which ranks 0.54 J/m² behind: valence offset −1.41 eV, conduction offset +4.30 eV, dipole +2.30 eV and work of separation 0.84 J/m², with a bare ionisation energy of 8.92 eV for Si₃N₄ and N–Te nearest across (its joined cell's furthest atom, of Hg, moved 3.28 Å; less sure, for states deep in a bare slab's gap, a rearranged joined cell, a rearranged bare slab and the start of a reaction or of mixing)"], "bonding": "shortest distance across 2.09 Å (N–Te, the film's atom first); contacts within 1.17 times their covalent radii and 0.7 Å of both atoms' shortest: N–Te 1.1 per nm² at 2.09 Å, N–Hg 1.1 per nm² at 2.28 Å, Si–Hg 1.1 per nm² at 2.40 Å, Si–Te 1.1 per nm² at 2.51 Å", "structure": {"cell_A": [[4.609, 6.555, 0.0], [-9.218, 6.555, 0.0], [0.0, 0.0, 56.0]], "symbols": "Cd Te Hg Te Cd Te Hg Te Cd Te Hg Te Cd Te Hg Te Cd Te Hg Te Cd Te Hg Te Cd Te Hg Te Cd Te Hg Te Cd Te Hg Te Cd Te Hg Te Cd Te Hg Te Cd Te Hg Te Cd Te Hg Te Cd Te Hg Te Cd Te Hg Te Si Si N N N N N Si Si Si Si N N N N N N Si Si Si Si N N N N N Si Si Si Si N N N N N Si Si Si Si N N N N N N Si Si Si Si N N N N N Si Si Si Si N N N N N Si Si Si Si N N N N N N Si Si Si Si N N N N N Si Si Si Si N N N N N Si Si Si Si N N N N N N Si Si Si Si N N N N N Si Si Si Si N N N N N Si Si Si Si N N N N N N Si Si Si Si N N N N N Si Si Si Si N N N N N Si Si Si Si N N N N N N Si Si Si Si N N N N N Si Si", "substrate_atoms": 60, "positions_from_the_learned_potential_A": [[-2.3, 9.4, 7.88], [-4.61, 8.07, 7.06], [-4.61, 6.68, 9.48], [-6.91, 4.98, 9.65], [-2.3, 9.83, 11.91], [-4.61, 8.2, 11.91], [-4.61, 6.56, 14.21], [-2.3, 11.46, 14.21], [-2.3, 9.83, 16.52], [-4.61, 8.2, 16.52], [-4.61, 6.56, 18.82], [-2.3, 11.46, 18.82], [-2.3, 9.83, 21.12], [-4.61, 8.2, 21.12], [-4.61, 6.56, 23.43], [-2.3, 11.46, 23.43], [-2.02, 9.72, 25.73], [-4.57, 8.39, 25.66], [-4.55, 6.22, 27.31], [-7.17, 5.15, 27.72], [-6.91, 9.4, 7.88], [0.0, 1.51, 7.06], [0.0, 0.12, 9.48], [2.31, 4.98, 9.65], [2.3, 3.28, 11.91], [-0.0, 1.65, 11.91], [0.0, 0.0, 14.21], [2.3, 4.91, 14.21], [2.3, 3.28, 16.52], [-0.0, 1.65, 16.52], [0.0, 0.0, 18.82], [2.3, 4.91, 18.82], [2.3, 3.28, 21.12], [-0.0, 1.65, 21.12], [0.0, 0.0, 23.43], [2.3, 4.91, 23.43], [2.38, 3.5, 25.95], [0.01, 1.9, 25.51], [-1.42, 1.2, 27.71], [1.65, 3.7, 28.91], [-2.3, 2.85, 7.88], [0.0, 8.07, 7.06], [0.0, 6.68, 9.48], [-2.3, 4.98, 9.65], [-2.3, 3.28, 11.91], [0.0, 8.2, 11.91], [0.0, 6.56, 14.21], [-2.3, 4.91, 14.21], [-2.3, 3.28, 16.52], [0.0, 8.2, 16.52], [0.0, 6.56, 18.82], [-2.3, 4.91, 18.82], [-2.3, 3.28, 21.12], [0.0, 8.2, 21.12], [0.0, 6.56, 23.43], [-2.3, 4.91, 23.43], [-2.64, 3.16, 25.49], [-0.02, 7.79, 25.96], [-0.5, 5.41, 29.18], [-2.78, 4.32, 28.01], [0.36, 9.24, 48.94], [-2.97, 9.63, 48.31], [-3.08, 11.31, 48.8], [-1.21, 9.29, 48.49], [-4.16, 8.61, 48.66], [-7.82, 7.22, 48.49], [-5.1, 6.08, 48.12], [-6.73, 5.95, 47.88], [-3.93, 5.08, 47.38], [-1.07, 9.26, 46.67], [-4.39, 7.55, 47.41], [-3.08, 6.44, 46.73], [-2.72, 9.56, 46.51], [-7.06, 5.69, 46.21], [-4.68, 4.02, 46.21], [-5.06, 11.01, 46.22], [-5.52, 8.07, 46.1], [-1.59, 6.42, 45.82], [-3.39, 10.89, 45.7], [-6.26, 6.79, 45.16], [-4.52, 4.3, 44.53], [-7.45, 7.56, 44.15], [-5.18, 5.86, 44.17], [-1.71, 6.8, 44.08], [-3.51, 10.85, 43.99], [-0.88, 9.65, 43.68], [-0.53, 7.94, 43.45], [-2.25, 5.48, 43.07], [-2.25, 10.4, 42.87], [-5.14, 6.3, 42.5], [-5.49, 8.01, 42.26], [-3.51, 5.94, 41.95], [-6.31, 5.16, 41.86], [-5.18, 10.76, 41.76], [-2.84, 9.2, 41.74], [-4.53, 9.18, 41.37], [-1.63, 8.4, 40.76], [-3.37, 5.91, 40.22], [-6.16, 4.77, 40.18], [-0.8, 9.75, 39.97], [-5.03, 6.04, 39.68], [-4.72, 8.92, 39.66], [-2.42, 7.28, 39.67], [-7.34, 7.68, 39.65], [-3.1, 11.39, 39.35], [-3.86, 3.14, 39.15], [-5.67, 7.55, 39.11], [-3.94, 10.04, 38.57], [-2.23, 7.54, 37.96], [-5.14, 10.84, 37.59], [-2.88, 9.12, 37.56], [-4.01, 3.52, 37.46], [-5.81, 7.58, 37.38], [-3.18, 6.37, 37.07], [-2.83, 4.66, 36.83], [0.05, 8.76, 36.45], [-4.56, 7.12, 36.26], [-2.84, 9.57, 35.88], [-3.18, 11.29, 35.64], [-1.2, 9.18, 35.34], [-4.0, 8.41, 35.21], [-7.47, 7.51, 35.16], [-5.14, 5.93, 35.16], [-6.83, 5.93, 34.77], [-3.96, 5.14, 34.15], [-1.08, 9.23, 33.62], [-3.88, 8.05, 33.5], [-3.19, 6.44, 33.2], [-2.74, 9.34, 33.1], [-7.0, 5.66, 33.1], [-4.78, 4.05, 33.11], [-5.03, 11.14, 32.77], [-5.37, 8.08, 32.56], [-2.03, 5.89, 31.96], [-3.33, 10.86, 32.59], [-6.25, 6.7, 31.9], [-4.5, 4.33, 31.42], [-7.43, 7.78, 31.23], [-5.51, 5.61, 30.8], [-1.62, 6.84, 30.59], [-3.46, 10.9, 30.84], [-0.82, 9.7, 30.5], [-0.55, 8.07, 30.97], [-1.96, 10.96, 30.02], [-4.25, 12.51, 48.94], [1.64, 6.35, 48.31], [1.53, 8.03, 48.8], [3.4, 6.01, 48.49], [0.45, 5.33, 48.66], [-3.21, 3.94, 48.49], [-0.49, 2.8, 48.12], [-2.12, 2.68, 47.88], [0.68, 1.81, 47.38], [3.54, 5.98, 46.67], [0.22, 4.28, 47.41], [1.53, 3.17, 46.73], [1.89, 6.28, 46.51], [-2.45, 2.41, 46.21], [-0.07, 0.74, 46.21], [-0.46, 7.73, 46.22], [-0.91, 4.79, 46.1], [-6.2, 9.69, 45.82], [1.22, 7.62, 45.7], [-1.65, 3.51, 45.16], [0.09, 1.02, 44.53], [-2.84, 4.28, 44.15], [-0.57, 2.59, 44.17], [-6.32, 10.08, 44.08], [1.1, 7.58, 43.99], [3.73, 6.37, 43.68], [-5.14, 11.21, 43.45], [-6.86, 8.76, 43.07], [2.36, 7.12, 42.87], [-0.53, 3.02, 42.5], [-0.88, 4.73, 42.26], [1.1, 2.66, 41.95], [-1.7, 1.88, 41.86], [-0.57, 7.48, 41.76], [1.77, 5.92, 41.74], [0.08, 5.91, 41.37], [2.98, 5.12, 40.76], [1.24, 2.64, 40.22], [-1.55, 1.5, 40.18], [3.81, 6.47, 39.97], [-0.43, 2.77, 39.68], [-0.11, 5.64, 39.66], [2.19, 4.0, 39.67], [-2.73, 4.4, 39.65], [1.51, 8.11, 39.35], [-8.47, 6.41, 39.15], [-1.06, 4.28, 39.11], [0.67, 6.76, 38.57], [2.38, 4.27, 37.96], [-0.53, 7.56, 37.59], [1.73, 5.84, 37.56], [-8.62, 6.8, 37.46], [-1.21, 4.3, 37.38], [1.43, 3.09, 37.07], [-7.44, 7.94, 36.83], [-4.56, 12.04, 36.45], [0.05, 3.84, 36.26], [1.77, 6.3, 35.88], [1.43, 8.01, 35.64], [3.4, 5.89, 35.34], [0.61, 5.13, 35.22], [-2.87, 4.23, 35.15], [-0.54, 2.64, 35.18], [-2.22, 2.65, 34.79], [0.64, 1.85, 34.18], [3.52, 5.93, 33.61], [0.72, 4.77, 33.51], [1.41, 3.15, 33.24], [1.85, 6.06, 33.09], [-2.39, 2.36, 33.13], [-0.15, 0.75, 33.13], [-0.41, 7.91, 32.76], [-0.76, 4.77, 32.6], [-6.67, 9.17, 32.0], [1.27, 7.59, 32.58], [-1.66, 3.41, 31.95], [0.13, 1.07, 31.45], [-2.83, 4.46, 31.27], [-0.89, 2.34, 30.85], [-6.4, 10.29, 30.67], [1.16, 7.67, 30.82], [3.84, 6.43, 30.56], [-5.13, 11.37, 30.99], [2.69, 7.66, 30.07]], "relaxed_positions_A": [[-2.3, 9.4, 7.88], [-4.61, 8.07, 7.06], [-4.61, 6.68, 9.48], [-6.91, 4.98, 9.65], [-2.3, 9.83, 11.91], [-4.61, 8.2, 11.91], [-4.61, 6.56, 14.21], [-2.3, 11.46, 14.21], [-2.3, 9.83, 16.52], [-4.61, 8.2, 16.52], [-4.61, 6.56, 18.82], [-2.3, 11.46, 18.82], [-2.3, 9.83, 21.12], [-4.61, 8.2, 21.12], [-4.61, 6.56, 23.43], [-2.3, 11.46, 23.43], [-1.99, 9.72, 25.73], [-4.55, 8.4, 25.63], [-4.57, 6.23, 27.29], [-7.17, 5.14, 27.7], [-6.91, 9.4, 7.88], [0.0, 1.51, 7.06], [0.0, 0.12, 9.48], [2.31, 4.98, 9.65], [2.3, 3.28, 11.91], [0.0, 1.65, 11.91], [0.0, 0.0, 14.21], [2.3, 4.91, 14.21], [2.3, 3.28, 16.52], [0.0, 1.65, 16.52], [0.0, 0.0, 18.82], [2.3, 4.91, 18.82], [2.3, 3.28, 21.12], [0.0, 1.65, 21.12], [0.0, 0.0, 23.43], [2.3, 4.91, 23.43], [2.39, 3.49, 25.96], [0.02, 1.9, 25.5], [-1.41, 1.21, 27.71], [1.64, 3.68, 28.92], [-2.3, 2.85, 7.88], [0.0, 8.07, 7.06], [0.0, 6.68, 9.48], [-2.3, 4.98, 9.65], [-2.3, 3.28, 11.91], [0.0, 8.2, 11.91], [0.0, 6.56, 14.21], [-2.3, 4.91, 14.21], [-2.3, 3.28, 16.52], [0.0, 8.2, 16.52], [0.0, 6.56, 18.82], [-2.3, 4.91, 18.82], [-2.3, 3.28, 21.12], [0.0, 8.2, 21.12], [0.0, 6.56, 23.43], [-2.3, 4.91, 23.43], [-2.62, 3.15, 25.5], [-0.01, 7.78, 25.95], [-0.53, 5.4, 29.19], [-2.81, 4.33, 28.0], [0.36, 9.24, 48.95], [-2.97, 9.63, 48.32], [-3.08, 11.31, 48.8], [-1.21, 9.29, 48.5], [-4.16, 8.61, 48.67], [-7.81, 7.22, 48.5], [-5.1, 6.08, 48.13], [-6.73, 5.95, 47.89], [-3.93, 5.08, 47.39], [-1.07, 9.26, 46.68], [-4.38, 7.55, 47.42], [-3.08, 6.45, 46.74], [-2.72, 9.56, 46.52], [-7.05, 5.69, 46.22], [-4.68, 4.02, 46.22], [-5.06, 11.01, 46.23], [-5.51, 8.07, 46.11], [-1.59, 6.42, 45.83], [-3.39, 10.89, 45.71], [-6.26, 6.79, 45.17], [-4.51, 4.3, 44.54], [-7.44, 7.56, 44.16], [-5.18, 5.86, 44.18], [-1.71, 6.8, 44.09], [-3.51, 10.85, 44.0], [-0.88, 9.65, 43.69], [-0.53, 7.94, 43.46], [-2.25, 5.48, 43.08], [-2.25, 10.4, 42.88], [-5.14, 6.3, 42.51], [-5.49, 8.01, 42.27], [-3.51, 5.94, 41.96], [-6.31, 5.16, 41.87], [-5.18, 10.76, 41.77], [-2.83, 9.2, 41.75], [-4.53, 9.18, 41.38], [-1.63, 8.4, 40.77], [-3.37, 5.91, 40.23], [-6.16, 4.77, 40.19], [-0.79, 9.75, 39.98], [-5.03, 6.04, 39.69], [-4.72, 8.92, 39.67], [-2.42, 7.28, 39.67], [-7.34, 7.68, 39.66], [-3.1, 11.39, 39.36], [-3.86, 3.14, 39.16], [-5.67, 7.55, 39.12], [-3.93, 10.04, 38.58], [-2.22, 7.54, 37.97], [-5.14, 10.84, 37.6], [-2.88, 9.12, 37.57], [-4.01, 3.52, 37.47], [-5.81, 7.58, 37.38], [-3.18, 6.37, 37.08], [-2.83, 4.66, 36.84], [0.05, 8.76, 36.46], [-4.56, 7.12, 36.27], [-2.83, 9.57, 35.89], [-3.18, 11.29, 35.65], [-1.2, 9.18, 35.34], [-3.98, 8.4, 35.22], [-7.48, 7.51, 35.16], [-5.14, 5.93, 35.16], [-6.83, 5.93, 34.78], [-3.96, 5.14, 34.15], [-1.08, 9.23, 33.62], [-3.88, 8.05, 33.5], [-3.19, 6.44, 33.2], [-2.75, 9.34, 33.1], [-7.0, 5.66, 33.1], [-4.78, 4.05, 33.11], [-5.03, 11.14, 32.76], [-5.36, 8.08, 32.57], [-2.03, 5.89, 31.96], [-3.32, 10.86, 32.58], [-6.25, 6.7, 31.91], [-4.5, 4.33, 31.42], [-7.43, 7.77, 31.23], [-5.51, 5.61, 30.8], [-1.61, 6.83, 30.59], [-3.46, 10.91, 30.84], [-0.82, 9.7, 30.5], [-0.55, 8.06, 30.97], [-1.95, 10.96, 30.03], [-4.24, 12.51, 48.95], [1.64, 6.35, 48.32], [1.53, 8.03, 48.8], [3.4, 6.01, 48.5], [0.45, 5.33, 48.67], [-3.2, 3.95, 48.5], [-0.49, 2.8, 48.13], [-2.12, 2.68, 47.89], [0.68, 1.81, 47.39], [3.54, 5.98, 46.68], [0.22, 4.28, 47.42], [1.53, 3.17, 46.74], [1.89, 6.28, 46.52], [-2.45, 2.41, 46.22], [-0.07, 0.74, 46.22], [-0.45, 7.73, 46.23], [-0.9, 4.79, 46.11], [-6.2, 9.69, 45.83], [1.22, 7.62, 45.71], [-1.65, 3.51, 45.17], [0.09, 1.02, 44.54], [-2.84, 4.28, 44.16], [-0.57, 2.59, 44.18], [-6.31, 10.08, 44.09], [1.1, 7.58, 44.0], [3.73, 6.37, 43.69], [-5.14, 11.21, 43.46], [-6.86, 8.76, 43.08], [2.36, 7.12, 42.88], [-0.53, 3.02, 42.51], [-0.88, 4.73, 42.27], [1.1, 2.66, 41.96], [-1.7, 1.88, 41.87], [-0.57, 7.48, 41.77], [1.77, 5.92, 41.75], [0.08, 5.91, 41.38], [2.98, 5.12, 40.77], [1.24, 2.64, 40.23], [-1.55, 1.5, 40.19], [3.81, 6.47, 39.98], [-0.42, 2.77, 39.69], [-0.11, 5.64, 39.67], [2.19, 4.0, 39.67], [-2.73, 4.4, 39.66], [1.51, 8.11, 39.36], [-8.47, 6.41, 39.16], [-1.06, 4.28, 39.12], [0.68, 6.76, 38.58], [2.38, 4.27, 37.97], [-0.53, 7.56, 37.6], [1.73, 5.84, 37.57], [-8.62, 6.8, 37.47], [-1.2, 4.3, 37.38], [1.43, 3.09, 37.08], [-7.44, 7.94, 36.84], [-4.56, 12.04, 36.46], [0.05, 3.84, 36.27], [1.78, 6.3, 35.89], [1.43, 8.01, 35.65], [3.4, 5.9, 35.34], [0.63, 5.13, 35.22], [-2.87, 4.23, 35.16], [-0.54, 2.64, 35.18], [-2.22, 2.65, 34.79], [0.64, 1.85, 34.18], [3.52, 5.94, 33.61], [0.72, 4.77, 33.51], [1.41, 3.14, 33.23], [1.85, 6.06, 33.09], [-2.39, 2.36, 33.13], [-0.15, 0.75, 33.13], [-0.4, 7.91, 32.76], [-0.76, 4.77, 32.6], [-6.66, 9.17, 32.0], [1.28, 7.59, 32.58], [-1.66, 3.4, 31.95], [0.13, 1.06, 31.45], [-2.83, 4.46, 31.27], [-0.9, 2.33, 30.85], [-6.39, 10.27, 30.64], [1.17, 7.68, 30.82], [3.83, 6.42, 30.55], [-5.14, 11.36, 30.98], [2.69, 7.66, 30.06]], "largest_force_eV_per_A": 0.046}, "notes_on_the_results": {"warnings": ["Alone, the slab of Si₃N₄ has states deep in its gap, as a face that isn't fully reconstructed does. Its bare levels, the dipole and the work may therefore be far from a real surface's, and so may the line-up where the crystals hardly bond.", "The joined cell has rearranged, moving an atom of Hg in HgCdTe₂ by 1.9 Å, and another search could end elsewhere."]}, "run_times": ["structure search with the learned potential PET-MAD and D3 (228 atoms): 1,174 s on 16 vCPUs (AMD EPYC).", "r²SCAN+rVV10 potentials and edges of a bulk crystal in our DFT code, 2 runs (4 to 28 atoms): 4 to 8 s each on 16 vCPUs (AMD EPYC).", "HSE06 band edges of a bulk crystal in our DFT code, 2 runs (4 to 28 atoms): 8 to 12 s each on 16 vCPUs (AMD EPYC).", "r²SCAN+rVV10 relaxation of a slab in our DFT code, 8 runs (60 to 228 atoms): 73 to 3,244 s each on 16 vCPUs (AMD EPYC, Intel Xeon).", "r²SCAN+rVV10 single point of a slab in our DFT code, 7 runs (60 to 228 atoms): 49 to 546 s each on 16 vCPUs (AMD EPYC, Intel Xeon)."]}